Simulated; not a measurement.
{"formula": "RaSc2F8", "space_group": "C2/m", "property": "Bader charges", "method": {"name": "r²SCAN, with Bader's analysis of the density", "program": "our DFT code", "known_error": "In our tests on over 100 crystals, our DFT code's and VASP's mean charges of an element differed by 0.01 e in the median, and by about 0.3 e at most, in perchlorates, where our DFT code's match a calculation with all the electrons."}, "notes": ["A Bader charge is not an oxidation state: in a salt it's usually smaller, and in an alloy it also counts how the atoms share the space.", "Our own script averages the atoms' charges, and gives any maximum of the density on a bond between two like atoms of a non-metal or metalloid to those atoms.", "The values leave out spin–orbit coupling.", "The remaining notes are on the crystal's structure and ground state.", "Nearly all the compounds of Ra from which the hull is built are copies of like elements' compounds, so a missing competing phase is likelier than usual.", "The gap of a halide in r²SCAN is typically 25 to 35% too narrow, by our tests."], "caution": "The crystal's structure or ground state is in some doubt; see the notes after the results.", "values": {"mean_charges_e": {"Ra": 1.79, "Sc": 2.28, "F": -0.79}, "mean_basin_volumes_Å3": {"Ra": 24.5, "Sc": 8.2, "F": 12.4}}, "structure": {"cell": {"a": 6.631, "b": 10.263, "c": 4.142, "beta": 97.11}, "sites": [["Ra", "2a", 0, 0, 0], ["Sc", "4h", 0, 0.328, 0.5], ["F", "4g", 0, 0.2743, 0], ["F", "4i", 0.41, 0, 0.241], ["F", "8j", 0.1897, 0.145, 0.5513]], "relaxed_in": "r²SCAN", "starting_structure": "a guess, made by putting other elements into another crystal's structure, with its cell estimated from like compounds, by learned potentials and a fit to DFT's volumes"}, "ground_state": {"method": "r²SCAN", "program": "our DFT code", "energy_above_hull_meV_per_atom": 11, "magnetic_order": "none"}, "notes_on_the_results": {"notes": ["The remaining notes are on the crystal's structure and ground state.", "The crystal lies 11 meV per atom above another structure of this formula, one built by analogy with a form of BaSc₂F₈, in space group C2."]}, "run_times": {"this_property": ["Our DFT code, r²SCAN single point with Bader charges (11 atoms, 288 k-points): 32 s on 4 vCPUs (Intel Xeon)."]}}